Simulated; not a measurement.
{"formula": "Y3ZnIn2", "space_group": "P4/mmm", "property": "plasma frequency and Fermi velocity", "method": {"name": "r²SCAN", "program": "The DFT code and BoltzTraP2 26.3.1", "known_error": "In our tests on 28 metals, its plasma frequencies missed the measured ones by 13% in the median and were mostly too high, most of all in the magnets Fe and FeSn, at 1.7 and 2.6 times the measured."}, "notes": ["BoltzTraP2 interpolated the bands from 140 irreducible k-points. The sums over the Fermi surface are at 300 K, without spin–orbit coupling. The plasma frequency is Drude's, unscreened. All electrons are taken to have one mean free path λ, which isn't calculated. Correlations that make electrons heavier are left out."], "structure": {"cell": {"a": 3.637, "c": 11.4}, "sites": [["Y", "1a", 0, 0, 0], ["Y", "2g", 0, 0, 0.3499], ["Zn", "1d", 0.5, 0.5, 0.5], ["In", "2h", 0.5, 0.5, 0.1769]], "relaxed_in": "r²SCAN", "starting_structure": "a guess, made by putting other elements into a known structure and scaling its cell"}, "values": {"plasma_frequency_eV": 3.2, "rms_fermi_velocity_1e5_m_per_s": 4.4, "resistivity_times_mean_free_path_1e-16_ohm_m2": 25.5, "lowest_plasma_frequency_eV": 2.48, "highest_plasma_frequency_eV": 3.51, "resistivity_times_mean_free_path_along_best_axis_1e-16_ohm_m2": 22.3, "resistivity_times_mean_free_path_along_worst_axis_1e-16_ohm_m2": 35.8}, "ground_state": {"method": "r²SCAN", "program": "dft", "energy_above_hull_meV_per_atom": 25, "magnetic_order": "none"}, "notes_on_the_results": {"notes": ["The plasma frequency is 3.51 eV in the ab plane and 2.48 along c, with a root mean square of 3.20. On their own k-mesh, these sums have 0.51 states per eV and atom at the Fermi level.", "The resistivity times λ is 22.3 × 10⁻¹⁶ Ω m² in the ab plane and 35.8 along c, with a harmonic mean of 25.5."]}, "run_times": {"this_property": ["r²SCAN single point with band energies, 2 runs (6 atoms, 288 k-points): 17 s (bands at 60 k-points) and 24 s (bands at 140 k-points) on 4 vCPUs (Intel Xeon).", "r²SCAN single point with band energies (6 atoms, 288 k-points, bands at 320 k-points): 8 s on 16 vCPUs (AMD EPYC).", "BoltzTraP2, band interpolation and Boltzmann transport, 2 runs (6 atoms): 8 s (6 bands, 60 irreducible k-points) and 8 s (7 bands, 140 irreducible k-points) on 4 vCPUs (AMD EPYC).", "Together these used 5.9 vCPU-minutes."]}}